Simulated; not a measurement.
{"formula": "Fr2RaNb2O7", "space_group": "C2/m", "property": "orbital make-up of the electronic states", "method": {"name": "r²SCAN, with Löwdin's projections of the states", "program": "our DFT code", "known_error": "In our tests on 61 crystals, our DFT code and VASP agreed within 0.05 eV on a centre and 1 point on a share nine times in ten, but another choice of orbitals often changes a share by 10 to 60% of itself, and typically moves a centre by 0.1 eV, or by 0.3 for an early metal's d and 0.7 for a metal's p."}, "notes": ["Our DFT code projects the states on free atoms' orbitals, made orthogonal by Löwdin's method, and our own script averages over energy, so counts and shares are approximate.", "A shell's centre is the mean energy of the middle 80% of its filled states, over all its element's atoms, and its marks are the means around their 10% and 90% points. Its count includes its share of the bonds, so a formally empty shell has one too.", "What a shell has below the lowest energy that is counted, as in the 2s bands of N, O and F, is left out, so its count can be short.", "Energies are from the valence-band top, and states are counted down to −12 eV. A shell may have gaps between its marks, so its centre is a mean and needn't be a level. Weight in a distant band can pull a mark far out, and the centre too.", "The shares of the highest filled and the lowest empty state are means over any states that are degenerate with them. Those within 0.3 eV can differ, since a flatter band nearby can outweigh that state.", "The rest of the states lies in shells that aren't named, such as most elements' outer s, or in no orbital, as between the atoms. Most metals' empty p shells aren't projected on, so their neighbours' counts and shares take in part of that weight.", "The empty d shell of Ra is projected on for the shares, and not for the counts.", "The d shell of Ra is wide enough to take in part of the neighbours' states, so its weight in the filled states can be too high.", "The values leave out spin–orbit coupling.", "The remaining notes are on the crystal's structure and ground state.", "Nearly all the compounds of Fr and Ra from which the hull is built are copies of like elements' compounds, so a missing competing phase is likelier than usual.", "The gap in r²SCAN is typically 20 to 30% too narrow, by our tests."], "values": {"filled_shells": {"Nb 4d": {"electrons_per_atom": 2.6, "centre_eV": -3.19, "lower_mark_eV": -5.2, "upper_mark_eV": -2.0}, "O 2p": {"electrons_per_atom": 5.0, "centre_eV": -1.89, "lower_mark_eV": -4.1, "upper_mark_eV": -0.5}}, "shares_within_0.3_eV_of_the_valence_band_top_percent": {"O 2p": 96, "Ra 6d": 1, "Nb 4d": 1, "the rest": 2}, "shares_within_0.3_eV_of_the_conduction_band_bottom_percent": {"Nb 4d": 82, "O 2p": 15, "Ra 6d": 1, "the rest": 2}, "shares_of_the_highest_filled_state_percent": {"O 2p": 97, "Nb 4d": 1, "the rest": 2}, "shares_of_the_lowest_empty_state_percent": {"Nb 4d": 82, "O 2p": 14, "Ra 6d": 3, "the rest": 1}}, "structure": {"cell": {"a": 5.88, "b": 5.856, "c": 12.716, "beta": 103.11}, "sites": [["Fr", "4i", 0.191, 0, 0.377], ["Ra", "2a", 0, 0, 0], ["Nb", "4i", 0.3888, 0, 0.8258], ["O", "2b", 0, 0.5, 0], ["O", "4i", 0.3485, 0, 0.6788], ["O", "8j", 0.178, 0.2454, 0.836]], "relaxed_in": "r²SCAN", "starting_structure": "a guess, made by putting other elements into another crystal's structure, with its cell estimated from like compounds, by learned potentials and a fit to DFT's volumes"}, "ground_state": {"method": "r²SCAN", "program": "our DFT code", "energy_above_hull_meV_per_atom": 13, "magnetic_order": "none"}, "run_times": {"this_property": ["Our DFT code, r²SCAN single point with density of states, 2 runs (12 atoms, 108 k-points, 980-point k-mesh for the density of states): 16 to 44 s each on 16 vCPUs.", "Of these, the runs added for the analysis of the shells (methods run: r²SCAN) used 4.3 vCPU-minutes.", "Of these, the runs added for the analysis of the band edges (methods run: r²SCAN) used 12 vCPU-minutes.", "A calculation may also rest on runs that weren't added for it."]}}